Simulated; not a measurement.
{"material": "P6₃/mmc MoS₂(0001) on P6₃/mmc MoSe₂(0001)", "family": "junctions of semiconductors and insulators", "design": {"substrate": "MoSe2", "film": "MoS2", "fit": 1}, "method": "One abrupt interface between two stoichiometric slabs in vacuum, at 0 K, with the film strained to the substrate. Indices are on the axes of each space group's standard setting. Each crystal was relaxed beforehand in r²SCAN+rVV10 in VASP. The learned potential PET-MAD ranked its faces and endings, and with D3 chose the arrangement, and but for magnetic metals and some other magnets set the film's thinning and inner displacements and each slab's far face, which DFT holds as they are. r²SCAN+rVV10 in our DFT code (PAW, 480 eV, dipole correction) relaxed up to 6 Å on each side of the interface, and the same atoms of each slab alone, for up to three pairs of endings. The values are those of the pair with the highest work of separation less the cost of its two cuts, which is the potential's less what the bare slabs gain in DFT. Band edges are those of the unstrained bulk crystals in HSE06, plus any spin–orbit shift from r²SCAN in VASP, lined up by the atoms' potentials in each slab's middle, and followed to the interface along any field there.", "check_against_measurements": {"summary": "The valence offsets were compared with published measurements on 103 pairs, whatever face was measured, and the conduction offsets on 40, many of them derived from measured gaps. They were 0.91 and 0.93 eV off (root mean square). Half of the valence offsets were within 0.38 eV, but 19 missed by over 1 eV, and the worst by 3.9 eV. Sorted afterwards, those with a face that is said to be made neutral by a partly filled plane, or with a warning of a field, did no better than predicting no change, and those with a gap of over 6 eV were about 1.2 eV off. The work and the dipole are unchecked. About a fifth of the library was added after this comparison: most of its magnets, ordered alloys and semimetals, every crystal of over 24 atoms, and those with Pr, Nd or a noble gas.", "properties": {"valence offset": {"bar": "missed, with a mean error in a change of 0.92 eV, against a bar of 0.35 and 1.76 for predicting no change", "least_change_taken_as_resolved": "0.95 eV"}, "conduction offset": {"bar": "missed, with a mean error in a change of 0.70 eV, against a bar of 0.35 and 1.42 for predicting no change", "least_change_taken_as_resolved": "0.95 eV"}}}, "warnings": ["Nothing tests how far the two crystals would react in time, or whether this interface could be grown. Other faces, endings or oxygen contents can give very different values."], "caution": "Some of these results are doubtful; see the notes after them.", "substrate": {"formula": "MoSe2", "space_group": "P6_3/mmc", "lattice_lengths_A": [3.31, 3.31, 13.126], "face": "(0001)", "cells_in_the_ending": 1, "outer_planes_before_relaxing": "Se, Mo at 1.7 Å", "on_the_relaxed_bare_face": "each element's outermost atom lies at a depth of 0.0 Å for Se and 1.7 Å for Mo", "hse06_gap_eV": 1.4, "r2scan_rvv10_gap_without_spin_orbit_coupling_eV": 1.0, "spin_orbit_coupling_included": true, "bare_ionisation_energy_eV": 5.4, "bare_electron_affinity_eV": 4.0}, "film": {"formula": "MoS2", "space_group": "P6_3/mmc", "lattice_lengths_A": [3.175, 3.175, 12.402], "face": "(0001)", "cells_in_the_ending": 1, "outer_planes_before_relaxing": "S, Mo at 1.6 Å", "on_the_relaxed_bare_face": "each element's outermost atom lies at a depth of 0.0 Å for S and 1.5 Å for Mo", "note": "The lattice lengths are the unstrained crystal's, and the bare levels the strained film's.", "hse06_gap_eV": 1.45, "r2scan_rvv10_gap_without_spin_orbit_coupling_eV": 1.01, "spin_orbit_coupling_included": true, "bare_ionisation_energy_eV": 5.94, "bare_electron_affinity_eV": 4.49}, "fit": "1 cell of MoS₂(0001) on 1 of MoSe₂(0001), with [2-1-10] along [11-20], in 9.5 Å² and 24 atoms; the film is strained by +4.3% and +4.3% in the plane and −1.7% along its normal", "values": {"valence_offset_eV": -0.47, "conduction_offset_eV": -0.43, "work_of_separation_J_per_m2": 0.38, "shortest_distance_across_A": 3.62, "interface_dipole_eV": 0.07, "alignment": "staggered (type II), with the lower conduction edge in MoS₂ and the higher valence edge in MoSe₂"}, "standard_errors": {}, "definitions": {"valence_offset_eV": "The film's valence edge less the substrate's.", "conduction_offset_eV": "The film's conduction edge less the substrate's.", "work_of_separation_J_per_m2": "The energy to part the interface into two relaxed slabs, with the film still strained.", "shortest_distance_across_A": "The shortest distance between an atom of the substrate and one of the film.", "interface_dipole_eV": "How far joining raises the film's levels against the substrate's, from where a common vacuum level puts them."}, "search": ["the learned potential PET-MAD, with D3's dispersion, relaxed 32 placings, and has a work of separation of 0.42 J/m² for this one", "MoSe₂ ends, before relaxing and in one cell of its face, in Se, Mo at 1.7 Å", "MoS₂ ends, before relaxing and in one cell of its face, in S, Mo at 1.6 Å"], "other_endings": [], "bonding": "shortest distance across 3.62 Å (S–Se, the film's atom first); contacts within 1.17 times their covalent radii and 0.7 Å of both atoms' shortest: none", "structure": {"cell_A": [[3.31, 0.0, 0.0], [-1.655, 2.867, 0.0], [0.0, 0.0, 60.48]], "symbols": "Se Mo Se Se Mo Se Se Mo Se Se Mo Se S Mo S S Mo S S Mo S S Mo S", "substrate_atoms": 12, "positions_from_the_learned_potential_A": [[1.66, 0.96, 6.58], [0.0, 1.91, 8.23], [1.66, 0.95, 9.88], [0.0, 1.91, 13.17], [1.66, 0.96, 14.83], [0.0, 1.91, 16.49], [1.66, 0.96, 19.73], [0.0, 1.91, 21.39], [1.66, 0.96, 23.05], [-0.07, 1.97, 26.32], [1.59, 1.01, 27.98], [-0.07, 1.97, 29.63], [1.45, 1.11, 53.9], [-0.21, 2.07, 52.38], [1.45, 1.11, 50.86], [-0.21, 2.06, 47.82], [1.45, 1.11, 46.3], [-0.21, 2.06, 44.78], [1.45, 1.11, 41.73], [-0.2, 2.07, 40.21], [1.45, 1.11, 38.69], [3.2, 0.1, 35.76], [-0.11, 2.01, 34.24], [3.2, 0.09, 32.72]], "relaxed_positions_A": [[1.66, 0.96, 6.58], [0.0, 1.91, 8.23], [1.66, 0.95, 9.88], [0.0, 1.91, 13.17], [1.66, 0.96, 14.83], [0.0, 1.91, 16.49], [1.66, 0.96, 19.73], [0.0, 1.91, 21.39], [1.66, 0.96, 23.05], [-0.07, 1.96, 26.3], [1.59, 1.01, 27.95], [-0.07, 1.96, 29.61], [1.49, 1.09, 53.98], [-0.17, 2.04, 52.46], [1.49, 1.09, 50.94], [-0.17, 2.04, 47.9], [1.49, 1.08, 46.38], [-0.17, 2.04, 44.86], [1.49, 1.08, 41.81], [-0.17, 2.04, 40.29], [1.49, 1.08, 38.77], [3.2, 0.1, 35.73], [-0.11, 2.01, 34.22], [3.2, 0.1, 32.7]], "largest_force_eV_per_A": 0.023}, "notes_on_the_results": {"warnings": ["Alone, the slab of MoS₂ has states deep in its gap, as a face that isn't fully reconstructed does. Its bare levels, the dipole and the work may therefore be far from a real surface's, and so may the line-up where the crystals hardly bond.", "The joined cell has rearranged, moving an atom of Mo in MoS₂ by 1.9 Å, and another search could end elsewhere.", "Alone, the slab of MoS₂ has rearranged, moving an atom of Mo by 1.9 Å, much as in the joined cell. Its bare levels are that slab's, and the work is measured against it."]}, "run_times": ["structure search with the learned potential PET-MAD and D3 (24 atoms): 57 s on 16 vCPUs (Intel Xeon).", "r²SCAN+rVV10 potentials and edges of a bulk crystal in our DFT code, 2 runs (6 atoms): 5 s each on 16 vCPUs (AMD EPYC, Intel Xeon).", "HSE06 band edges of a bulk crystal in our DFT code, 2 runs (6 atoms): 6 to 9 s each on 16 vCPUs (AMD EPYC).", "r²SCAN+rVV10 relaxation of a slab in our DFT code, 3 runs (12 to 24 atoms): 31 to 38 s each on 16 vCPUs (AMD EPYC, Intel Xeon).", "r²SCAN+rVV10 single point of a slab in our DFT code, 3 runs (12 to 24 atoms): 8 to 21 s each on 16 vCPUs (AMD EPYC)."]}